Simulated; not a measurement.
{"formula": "AuAlAt4", "space_group": "I-4", "property": "effective masses", "method": {"name": "r²SCAN+rVV10 without spin–orbit coupling or phonons, as the bare bands' conductivity masses, averaged over each edge's carriers at 300 K", "program": "The DFT code and BoltzTraP2 26.3.1"}, "notes": ["A carrier's mass is the harmonic mean over directions.", "The distance to the next band is the least at one k-point, among the states within 0.1 eV of the edge.", "Spin–orbit coupling on its heavy atoms can change the masses markedly.", "Spin–orbit coupling splits a degenerate valence top, and can make the holes' density-of-states mass lighter.", "The remaining notes are on the crystal's structure and ground state.", "Nearly all the compounds of At from which the hull is built are copies of like elements' compounds, so a missing competing phase is likelier than usual.", "Spin–orbit coupling, left out unless a result names it, is strong in At. In our r²SCAN tests it raised four astatides' formation energies by 0.2 eV per At atom, lowered KAtF₄'s by as much, and narrowed the astatides' gaps by up to 0.9 eV.", "The gap in r²SCAN+rVV10 is typically 20 to 30% too narrow, by our tests.", "With spin–orbit coupling a gap in r²SCAN+rVV10 is usually too narrow, so it needn't be nearer the real one than the gap without."], "caution": "Some of these results are doubtful; see the notes after them.", "values": {"electron_mass_mₑ": 0.19, "electron_masses_by_direction_mₑ": {"in the ab plane": 0.18, "along c": 0.22}, "electron_density_of_states_mass_mₑ": 0.18, "effective_density_of_conduction_states_at_300_K_per_cm3": 2e+18, "conduction_bottom_at": "Γ", "distance_to_the_next_conduction_band_eV": 1.2, "hole_mass_mₑ": 1.1, "hole_masses_by_direction_mₑ": {"in the ab plane": 1.1, "along c": 1.1}, "hole_density_of_states_mass_mₑ": 2.6, "effective_density_of_valence_states_at_300_K_per_cm3": 1.1e+20, "valence_top_at": "Γ", "distance_to_the_next_valence_band_eV": 0.0}, "structure": {"cell": {"a": 6.367, "c": 11.904}, "sites": [["Au", "2a", 0, 0, 0], ["Al", "2c", 0, 0.5, 0.25], ["At", "8g", 0.2263, 0.2332, 0.3728]], "relaxed_in": "r²SCAN+rVV10", "starting_structure": "a guess, made by putting other elements into a structure that a learned potential had relaxed, and scaling its cell"}, "ground_state": {"method": "r²SCAN+rVV10", "program": "dft", "energy_above_hull_meV_per_atom": 54, "magnetic_order": "none"}, "notes_on_the_results": {"notes": ["Two bands meet at the valence top, to within 5 meV."], "on_the_method": {"known_error": "Spin–orbit coupling takes much of this crystal's gap, so these masses can be far off, which our tests don't cover."}}, "run_times": {"this_property": ["r²SCAN+rVV10 single point with band energies (6 atoms, 36 k-points, bands at 39 k-points): 56 s on 4 vCPUs (Intel Xeon).", "r²SCAN+rVV10 single point with band energies, 5 runs (6 atoms, 36 k-points): from 19 s (bands at 266 k-points) to 54 s (bands at 260 k-points) on 16 vCPUs, summing to 2.7 min.", "BoltzTraP2, band interpolation and Boltzmann transport (6 atoms, 4 bands, 792 irreducible k-points): 25 s on 4 vCPUs (AMD EPYC).", "Together these used 49 vCPU-minutes."]}}